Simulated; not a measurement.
{"material": "amorphous Si₉₄Ta₆ oxide", "family": "silicate, aluminate and oxynitride glasses", "design": {"Al": 0, "Mg": 0, "Sr": 0, "La": 0, "Y": 0, "Sc": 0, "Ta": 6, "Ti": 0, "nitrogen": 0}, "nominal_atomic_percent": {"Si": 31.02, "Ta": 1.98, "O": 67.0}, "method": "One small cell of this glass, which a learned potential quenched from the melt. r²SCAN in the DFT code relaxed the atoms without spin, in a cell whose volume the potential had set, and HSE06 was run on the result. A gap lies between a cell's highest filled and lowest empty levels at Γ, so tail and defect states count. The formation energy is from the elements' crystals and O₂ and N₂ molecules, with no correction. The quench is many orders of magnitude faster than any real melt's, and the glass has no hydrogen or pores, so a deposited film may be denser or lighter. This composition may crystallise or unmix when it is really melted.", "check_against_measurements": "None of these values has been checked against measurements.", "atoms_in_the_cell": {"O": 55, "Si": 25, "Ta": 2}, "shows_crystalline_order": false, "formation_energy_ev_per_atom": -2.922, "r2scan_gap_ev": 5.205, "hse06_gap_ev": 6.455, "relaxation": {"converged": true, "steps": 6, "energy_change_ev": -0.097, "largest_force_left_ev_per_angstrom": 0.039}, "structure_from_the_learned_potential": {"cubic_cell_side_angstrom": 10.826, "positions_angstrom": {"O": [[7.375, 10.542, 9.085], [1.455, 3.102, 4.647], [7.842, 5.066, 0.191], [10.342, 8.923, 1.714], [1.777, 7.706, 1.521], [0.069, 1.287, 10.806], [6.041, 10.105, 6.798], [3.872, 3.013, 5.672], [0.786, 6.128, 8.365], [2.904, 4.201, 2.707], [9.224, 5.24, 2.252], [1.35, 9.814, 0.007], [5.364, 5.639, 4.517], [2.164, 7.284, 6.282], [6.183, 0.965, 0.259], [4.071, 7.128, 2.841], [6.79, 7.163, 2.919], [4.261, 7.796, 9.986], [5.604, 7.676, 7.558], [7.283, 3.381, 5.211], [2.389, 8.745, 3.921], [5.204, 3.026, 3.462], [2.013, 1.829, 6.901], [2.391, 9.949, 6.365], [2.043, 4.589, 6.731], [0.653, 5.315, 3.425], [4.413, 8.537, 5.442], [9.214, 2.936, 1.03], [8.327, 9.367, 3.234], [4.268, 2.74, 1.031], [0.13, 0.26, 6.043], [8.906, 6.177, 8.918], [10.783, 7.591, 10.33], [7.48, 3.854, 8.797], [9.963, 0.642, 2.342], [2.527, 1.423, 10.274], [3.82, 9.256, 1.482], [3.529, 6.133, 8.231], [1.049, 0.083, 8.523], [5.287, 5.093, 1.92], [9.526, 4.511, 4.827], [4.985, 2.71, 9.122], [8.515, 0.044, 6.75], [9.485, 2.566, 6.741], [7.065, 8.18, 5.302], [6.189, 9.147, 0.242], [5.642, 4.211, 7.069], [6.104, 6.012, 9.342], [10.454, 5.003, 10.641], [9.148, 1.678, 4.582], [4.231, 10.444, 9.976], [0.684, 2.84, 2.179], [6.634, 1.718, 7.462], [9.207, 7.011, 4.11], [8.392, 10.343, 0.698]], "Si": [[4.867, 6.893, 8.767], [2.988, 8.238, 2.471], [8.861, 3.145, 5.311], [5.422, 6.301, 3.005], [7.049, 10.474, 10.678], [9.876, 5.587, 3.667], [4.406, 3.754, 2.259], [10.409, 1.899, 1.407], [7.573, 5.345, 9.456], [7.862, 7.941, 3.893], [10.453, 6.219, 9.522], [6.211, 3.131, 8.12], [2.123, 6.069, 7.406], [2.313, 3.155, 6.026], [0.647, 8.499, 0.656], [5.804, 8.598, 6.25], [1.455, 0.308, 6.97], [4.574, 9.126, 0.034], [2.794, 8.61, 5.514], [7.125, 0.188, 7.557], [9.22, 4.538, 0.815], [1.249, 0.435, 10.095], [1.412, 3.865, 3.217], [9.23, 10.04, 2.044], [9.563, 1.035, 6.055]], "Ta": [[4.43, 1.527, 10.439], [5.482, 3.888, 5.18]]}}, "structure_relaxed_by_dft": {"cubic_cell_side_angstrom": 10.826, "positions_angstrom": {"O": [[7.347, 10.499, 9.117], [1.327, 3.122, 4.691], [7.82, 4.988, 0.15], [10.343, 8.925, 1.696], [1.769, 7.716, 1.543], [0.095, 1.263, 10.824], [6.088, 10.111, 6.787], [3.789, 3.069, 5.5], [0.797, 6.145, 8.367], [2.927, 4.144, 2.818], [9.214, 5.256, 2.19], [1.353, 9.791, 10.793], [5.36, 5.634, 4.516], [2.193, 7.308, 6.296], [6.199, 0.987, 0.261], [4.049, 7.124, 2.867], [6.774, 7.159, 2.908], [4.296, 7.818, 9.988], [5.608, 7.692, 7.55], [7.273, 3.433, 5.289], [2.389, 8.769, 3.931], [5.314, 3.034, 3.445], [2.051, 1.853, 6.91], [2.386, 9.971, 6.373], [2.047, 4.611, 6.732], [0.65, 5.32, 3.38], [4.427, 8.579, 5.443], [9.226, 2.901, 1.032], [8.327, 9.355, 3.221], [4.237, 2.711, 1.089], [0.15, 0.323, 6.007], [8.911, 6.182, 8.918], [10.796, 7.557, 10.349], [7.479, 3.886, 8.702], [9.987, 0.628, 2.358], [2.546, 1.389, 10.235], [3.815, 9.254, 1.489], [3.54, 6.149, 8.24], [1.015, 0.11, 8.502], [5.246, 5.093, 1.923], [9.516, 4.45, 4.718], [4.995, 2.723, 9.169], [8.571, 0.055, 6.84], [9.515, 2.601, 6.716], [7.073, 8.171, 5.289], [6.201, 9.156, 0.319], [5.511, 4.132, 7.08], [6.11, 6.014, 9.327], [10.44, 4.967, 10.605], [9.042, 1.639, 4.621], [4.291, 10.456, 10.003], [0.699, 2.827, 2.184], [6.637, 1.703, 7.502], [9.201, 6.986, 4.082], [8.412, 10.372, 0.701]], "Si": [[4.88, 6.911, 8.765], [2.981, 8.249, 2.484], [8.843, 3.132, 5.298], [5.405, 6.301, 2.998], [7.044, 10.476, 10.712], [9.871, 5.569, 3.609], [4.415, 3.733, 2.303], [10.43, 1.883, 1.416], [7.577, 5.341, 9.427], [7.862, 7.927, 3.876], [10.462, 6.204, 9.518], [6.186, 3.121, 8.124], [2.136, 6.081, 7.412], [2.277, 3.179, 6.005], [0.656, 8.492, 0.646], [5.824, 8.615, 6.247], [1.454, 0.344, 6.96], [4.598, 9.136, 0.051], [2.807, 8.637, 5.524], [7.152, 0.176, 7.599], [9.216, 4.498, 0.778], [1.26, 0.424, 10.077], [1.393, 3.853, 3.242], [9.24, 10.041, 2.042], [9.562, 1.059, 6.076]], "Ta": [[4.439, 1.536, 10.48], [5.461, 3.892, 5.167]]}}, "run_times": ["a learned potential's quench at 7 K/ps in LAMMPS, 4 melts to a run, 4 runs (400 atoms): 2,537 to 4,222 s each on 4 vCPUs (AMD EPYC).", "a learned potential's quench of 6 small cells in LAMMPS (79 atoms): 173 s on 4 vCPUs (AMD EPYC).", "r²SCAN relaxation, 6 runs (79 to 82 atoms): 18 to 71 s each on 16 vCPUs (AMD EPYC, Intel Xeon).", "r²SCAN single point, 6 runs (79 to 82 atoms): 4 to 13 s each on 16 vCPUs (AMD EPYC, Intel Xeon).", "HSE06 single point, 6 runs (79 to 82 atoms): 14 to 21 s each on 16 vCPUs (AMD EPYC)."]}